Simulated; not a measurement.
{"subject": "Segregation of Ge to the Σ3 (112)[1-10] symmetric tilt boundary of Ir (fcc)", "series": ["Guests at the Σ3 (112)[1-10] symmetric tilt boundary of Ir (fcc), in which the guest changes", "Ge at the grain boundaries of Ir (fcc), in which the boundary changes", "Ge at the Σ3 (112)[1-10] symmetric tilt boundary of fcc metals, in which the host changes"], "method": "Plane-wave PAW r²SCAN, at a cutoff of 570 eV, with no spin–orbit coupling, zero-point energy or entropy. The periodic cell has 128 sites and one guest for every 0.72 nm² of the boundary, 8.6 Å from its images. Its size is fixed, and its second boundary, whose atoms are held, is 12.8 Å away. The learned potential PET-MAD proposed forms at the boundary from 20 starts. r²SCAN relaxed 6 of those forms, mostly the likeliest to be lowest. The perfect crystal, in a cell of 108 sites, was searched likewise. The starts had the guest both on sites and in holes, and an atom that it replaces goes to the perfect crystal. A guest beside a vacancy wasn't tried, and a large one may lie lower there. Relaxations ran to 0.015 eV/Å, looser than the program's default, on 5 k-points with a Gaussian smearing of 0.25 eV. Each energy is a single point on 31 k-points, at a smearing of 0.15 eV, with a search for lower electronic states, extrapolated to no smearing. In those the program solves a few k-points and interpolates to the rest, which isn't its default, and the search's trials take a coarser mesh. The other cells' meshes are about as dense. The other methods are such single points on r²SCAN's lowest structures, scaled to their own volume of Ir: PBEsol (330 eV, lengths × 0.9959) and RPBE (330 eV, lengths × 1.011). Neighbours are an element's atoms up to 1.25 times as far as its nearest. A segregation energy is a form's energy less that of the guest's lowest form in the perfect crystal, so a negative one means that the boundary binds it. Whether the guest would dissolve or precipitate isn't tested.", "known_errors": "In our tests on 14 cases in metals, twice the area moved the lowest segregation energy by 0.04 eV on average (6% of the mean size, and at most 0.20 eV), and the change in the work of separation by 0.05 eV on average (5% of the mean size, and at most 0.39 eV). Harder searches on other potentials found a form over 0.05 eV lower, in the bulk or at the boundary, in none of 40 random cases, and on the faces in 1 of 40.", "lab_check": "This sort missed its lab check, of segregation energies in metals. Differences between guests' enthalpies in one metal were off by 0.43 eV, or 139% of their measured size. The median of three of our higher-energy boundaries stood for a polycrystal. Ours is the lowest site's energy at 0 K, while a measurement is made hot, and averages over many sites.", "clean_boundary": {"method": "r²SCAN", "crystal": "fcc", "sigma": 3, "disorientation_deg": 60.0, "energy_J_m2": 0.97, "excess_volume_A": 0.23, "work_of_separation_J_m2": 4.98, "roomiest_hole_radius_A": 2.07, "roomiest_hole_radius_in_the_bulk_A": 1.92, "repeat_in_coincidence_cells": 1, "found_by": "A search of 2,336 trials on interatomic potentials, ranked by the learned PET-MAD, varied the grains' slide, the boundary's number of atoms and its repeat, at the crystal's composition. r²SCAN relaxed the lowest candidates, and this is the lowest of those that ended soundly, or the simplest that ties with it."}, "in_the_perfect_crystal": [{"form": "in place of Ir", "r²SCAN": {"site_without_the_guest": {"neighbours": "12 Ir at a mean 2.72 Å", "Voronoi_volume_A3": 14.2}, "guest_to_neighbours_A": {"Ir": [2.72, 2.72, 2.72, 2.72, 2.72, 2.72, 2.72, 2.72, 2.72, 2.72, 2.72, 2.72]}, "guest_Voronoi_volume_A3": 14.3, "largest_move_of_the_host_A": 0.01, "guest_Bader_charge_e": 0.73}}], "at_the_boundary": [{"form": "in place of Ir, 0.5 Å from the plane", "such_places_per_nm2": 11.05, "r²SCAN": {"site_without_the_guest": {"neighbours": "10 Ir at a mean 2.69 Å", "Voronoi_volume_A3": 15.2}, "guest_to_neighbours_A": {"Ir": [2.58, 2.58, 2.66, 2.68, 2.68, 2.7, 2.7, 2.77, 2.77, 2.9]}, "guest_Voronoi_volume_A3": 15.4, "largest_move_of_the_host_A": 0.09, "guest_Bader_charge_e": 0.66, "segregation_energy_eV": -0.58}}, {"form": "in place of Ir, 1.4 Å from the plane", "such_places_per_nm2": 11.05, "r²SCAN": {"site_without_the_guest": {"neighbours": "11 Ir at a mean 2.68 Å", "Voronoi_volume_A3": 14.3}, "guest_to_neighbours_A": {"Ir": [2.57, 2.57, 2.63, 2.63, 2.7, 2.7, 2.7, 2.74, 2.74, 2.79, 2.79]}, "guest_Voronoi_volume_A3": 14.3, "largest_move_of_the_host_A": 0.07, "guest_Bader_charge_e": 0.69, "segregation_energy_eV": -0.47}}, {"form": "in place of Ir, 2.0 Å from the plane (the roomiest site)", "such_places_per_nm2": 11.05, "r²SCAN": {"site_without_the_guest": {"neighbours": "11 Ir at a mean 2.73 Å", "Voronoi_volume_A3": 15.3}, "guest_to_neighbours_A": {"Ir": [2.53, 2.64, 2.72, 2.72, 2.74, 2.74, 2.74, 2.74, 2.97, 2.97, 3.06]}, "guest_Voronoi_volume_A3": 15.8, "largest_move_of_the_host_A": 0.06, "guest_Bader_charge_e": 0.65, "segregation_energy_eV": -0.38}}, {"form": "in place of Ir, 3.7 Å from the plane", "such_places_per_nm2": 11.05, "r²SCAN": {"site_without_the_guest": {"neighbours": "12 Ir at a mean 2.72 Å", "Voronoi_volume_A3": 14.2}, "guest_to_neighbours_A": {"Ir": [2.67, 2.67, 2.67, 2.68, 2.68, 2.7, 2.7, 2.76, 2.76, 2.77, 2.77, 2.86]}, "guest_Voronoi_volume_A3": 14.3, "largest_move_of_the_host_A": 0.06, "guest_Bader_charge_e": 0.7, "segregation_energy_eV": -0.15}}, {"form": "in place of Ir, 2.8 Å from the plane (the tightest site)", "such_places_per_nm2": 11.05, "r²SCAN": {"site_without_the_guest": {"neighbours": "12 Ir at a mean 2.71 Å", "Voronoi_volume_A3": 14.1}, "guest_to_neighbours_A": {"Ir": [2.66, 2.66, 2.67, 2.67, 2.72, 2.72, 2.74, 2.74, 2.74, 2.74, 2.78, 2.78]}, "guest_Voronoi_volume_A3": 14.2, "largest_move_of_the_host_A": 0.03, "guest_Bader_charge_e": 0.71, "segregation_energy_eV": 0.13}}, {"form": "interstitial, 0.5 Å from the plane", "such_places_per_nm2": 11.05, "r²SCAN": {"nearest_site_of_the_clean_cell_A": 1.99, "guest_to_neighbours_A": {"Ir": [2.28, 2.31, 2.31, 2.41, 2.41, 2.46, 2.46, 2.77]}, "guest_Voronoi_volume_A3": 11.8, "largest_move_of_the_host_A": 0.29, "guest_Bader_charge_e": 0.81, "segregation_energy_eV": 1.35}}], "lowest_form": {"segregation_energy_eV": {"r²SCAN": -0.58, "PBEsol": -0.59, "RPBE": -0.56}, "agreement": "The methods agree on the sign. In r²SCAN, PBEsol and RPBE the boundary binds the guest. They span 0.03 eV, or 5% of the largest."}, "cohesion": {"method": "The cell is parted at the weakest cut that was found for the clean boundary (others may be as weak) by 13 Å of vacuum, with a dipole correction, and relaxed. The change in the work of separation is the guest's energy on the faces less that in its lowest form at the boundary (Rice and Wang's measure), so a positive one strengthens it and a negative one embrittles it. This is ideal brittle parting, with no plasticity, and it matters only as far as the guest gathers there. r²SCAN relaxed 3 of the potential's forms on the faces.", "lab_check": "This sort passed its lab check, of the sign of a guest's effect on cohesion in metals. Most of those measurements are loose, and the size of the change is unchecked.", "with_the_guest_in_its_lowest_form_on_or_just_under_either_face": {"form": "added, 0.7 Å beyond the outermost plane of a face", "r²SCAN": {"guest_to_neighbours_A": {"Ir": [2.54, 2.54, 2.61, 2.61, 2.71]}, "largest_move_of_the_host_A": 0.12, "guest_Bader_charge_e": 0.44, "change_in_work_function_eV": -0.07, "segregation_energy_eV": -2.58}, "change_in_work_of_separation_eV_per_guest": {"r²SCAN": -2.01, "PBEsol": -2.0, "RPBE": -1.84}, "at_this_coverage": {"r²SCAN": {"J_m2": -0.44, "percent_of_the_clean_work": -8.9}}, "agreement": "The methods agree on the sign. In r²SCAN, PBEsol and RPBE it lowers the work of separation of the boundary. They span 0.17 eV, or 8% of the largest."}, "with_the_guest_left_where_that_cut_finds_it": {"form": "in place of Ir, in the outermost plane of a face", "r²SCAN": {"site_without_the_guest": {"neighbours": "7 Ir at a mean 2.66 Å"}, "guest_to_neighbours_A": {"Ir": [2.66, 2.66, 2.7, 2.72, 2.72, 2.77, 2.77]}, "largest_move_of_the_host_A": 0.06, "guest_Bader_charge_e": 0.39, "change_in_work_function_eV": -0.13, "segregation_energy_eV": -2.25}, "change_in_work_of_separation_eV_per_guest": {"r²SCAN": -1.67, "PBEsol": -1.7, "RPBE": -1.54}, "at_this_coverage": {"r²SCAN": {"J_m2": -0.37, "percent_of_the_clean_work": -7.4}}, "agreement": "The methods agree on the sign. In r²SCAN, PBEsol and RPBE it lowers the work of this parting, which isn't the easiest. They span 0.16 eV, or 9% of the largest."}}, "structure": {"about": "The lowest form at the boundary, relaxed in r²SCAN, in Å, from the guest outwards. The boundary is normal to z.", "cell": [[5.438, 6.66, 0.0], [-5.438, 6.66, 0.0], [0.0, 0.0, 25.569]], "atoms": "Ge 0.00 0.00 0.00; Ir -1.36 -1.07 1.92; Ir 1.36 -1.07 1.92; Ir 0.00 -2.21 -1.47; Ir 1.38 -0.03 -2.30; Ir -1.39 -0.03 -2.30; Ir 1.35 2.20 -0.80; Ir -1.35 2.20 -0.80; Ir -2.77 0.05 0.02; Ir 2.77 0.05 0.02; Ir 0.00 1.16 2.65; Ir 0.00 -3.26 1.10; Ir 0.00 3.39 1.12; Ir -2.72 -2.21 -1.44; Ir 2.72 -2.21 -1.45; Ir 0.00 2.21 -3.12; Ir -2.72 1.15 2.56; Ir 2.72 1.15 2.56; Ir 0.00 -1.08 4.25; Ir 2.72 -3.26 1.11; Ir -2.72 -3.26 1.11; Ir 1.36 -2.23 -3.84; Ir -1.35 -2.23 -3.84; Ir 4.07 -1.10 1.95; Ir -4.07 -1.10 1.95; Ir 0.00 -0.01 -4.66; Ir 0.00 4.44 -1.45; Ir 4.08 -0.01 -2.29; Ir -4.08 -0.01 -2.29; Ir -2.72 2.21 -3.14; Ir 2.72 2.21 -3.14; Ir 1.36 -4.44 -0.81; Ir -1.36 -4.44 -0.81; Ir 1.35 -3.32 3.40; Ir -1.36 -3.32 3.40; Ir -1.37 3.34 3.41; Ir 1.36 3.34 3.41; Ir -2.72 -1.09 4.26; Ir 2.72 -1.09 4.26; Ir -1.36 1.12 4.98; Ir 1.37 1.12 4.98; Ir -2.72 -0.02 -4.66; Ir 2.72 -0.02 -4.66; Ir 0.00 -4.45 -3.14; Ir -1.36 4.43 -3.83; Ir 1.36 4.43 -3.83; Ir -1.36 2.20 -5.47; Ir 1.36 2.20 -5.47; Ir 0.00 -5.51 2.57; Ir -4.08 1.13 4.96; Ir 4.08 1.13 4.96; Ir 0.00 -2.23 -6.19; Ir 0.00 -6.61 0.02; Ir 0.00 -3.32 5.78; Ir 0.00 3.34 5.78; Ir -1.36 -1.11 6.60; Ir 1.36 -1.11 6.60; Ir 0.00 5.57 4.26; Ir -2.72 -2.23 -6.19; Ir 2.72 -2.23 -6.19; Ir -1.36 -0.01 -7.01; Ir 1.36 -0.01 -7.01; Ir -1.36 -4.46 -5.48; Ir 1.36 -4.46 -5.48; Ir -2.71 -3.32 5.78; Ir 2.72 -3.32 5.78; Ir 0.00 1.12 7.32; Ir 0.00 4.43 -6.18; Ir -4.07 -1.11 6.59; Ir 4.08 -1.11 6.59; Ir -2.72 1.12 7.31; Ir 2.72 1.12 7.31; Ir -4.07 -0.01 -7.00; Ir 4.08 -0.01 -7.00; Ir 0.00 6.65 -4.66; Ir 0.00 2.20 -7.83; Ir -2.72 2.20 -7.83; Ir 2.72 2.20 -7.83; Ir -1.36 -3.33 8.13; Ir 1.36 -3.33 8.13; Ir -1.36 3.34 8.13; Ir 1.36 3.34 8.13; Ir 1.36 -2.24 -8.52; Ir -1.36 -2.24 -8.52; Ir 0.00 -4.46 -7.83; Ir 0.00 -1.12 8.95; Ir 0.00 -5.54 7.31; Ir 0.01 -0.01 -9.38; Ir -2.72 -1.11 8.95; Ir 2.72 -1.11 8.95; Ir -1.36 4.42 -8.52; Ir 1.36 4.42 -8.52; Ir -2.71 -0.01 -9.38; Ir 2.72 -0.01 -9.38; Ir -1.36 1.10 9.65; Ir 1.36 1.10 9.65; Ir 0.00 5.55 8.95; Ir -1.36 2.19 -10.21; Ir 1.36 2.19 -10.21; Ir -4.08 1.10 9.65; Ir 4.08 1.10 9.65; Ir 0.00 3.33 10.51; Ir 0.00 -3.33 10.51; Ir 0.00 -2.23 -10.85; Ir -1.36 -4.47 -10.21; Ir 1.36 -4.47 -10.21; Ir -2.71 3.33 10.51; Ir -2.71 -3.33 10.51; Ir -2.71 -2.23 -10.85; Ir 2.72 -2.23 -10.85; Ir -1.36 -1.14 11.34; Ir 1.36 -1.14 11.34; Ir 0.01 6.65 -9.38; Ir 0.00 4.43 -10.85; Ir -1.36 -0.06 -11.68; Ir 1.36 -0.06 -11.68; Ir 0.00 1.10 11.97; Ir -4.08 -1.14 11.34; Ir 4.08 -1.14 11.34; Ir -2.71 1.10 11.97; Ir 2.72 1.10 11.97; Ir -4.07 -0.06 -11.68; Ir 4.08 -0.06 -11.68; Ir 0.00 -5.56 11.97; Ir -1.36 3.27 -12.76; Ir 1.36 3.27 -12.76; Ir -1.36 -3.39 -12.76; Ir 1.36 -3.39 -12.76"}, "run_times": ["relaxations with the learned potential PET-MAD, which propose the guest's sites, 3 runs (108 to 128 atoms): 60 to 194 s each on 16 vCPUs (AMD EPYC, Intel Xeon).", "r²SCAN relaxation, 3 runs (108 to 109 atoms): 135 to 436 s each on 8 vCPUs (AMD EPYC, Intel Xeon).", "r²SCAN single point, with a search for lower electronic states, in the DFT code, 2 runs (108 atoms): 302 to 650 s each on 16 vCPUs (AMD EPYC, Intel Xeon 6975P-C).", "PBEsol stresses of the perfect crystal, for its lattice, in the DFT code (1 atoms): 5 s on 16 vCPUs (AMD EPYC).", "PBEsol single point, with a search for lower electronic states, in the DFT code, 2 runs (108 atoms): 139 to 147 s each on 8 vCPUs (AMD EPYC, Intel Xeon).", "RPBE stresses of the perfect crystal, for its lattice, in the DFT code (1 atoms): 5 s on 16 vCPUs (AMD EPYC).", "RPBE single point, with a search for lower electronic states, in the DFT code, 2 runs (108 atoms): 145 to 169 s each on 8 vCPUs (AMD EPYC, Intel Xeon).", "r²SCAN relaxation (128 atoms): 15 s on one H200.", "r²SCAN relaxation, 8 runs (128 to 129 atoms): 202 to 407 s each on 16 vCPUs (AMD EPYC, AMD EPYC 9755, Intel Xeon, Intel Xeon 6975P-C).", "r²SCAN single point, with a search for lower electronic states, in the DFT code, 2 runs (128 atoms): 47 to 75 s each on one H200.", "r²SCAN single point, with a search for lower electronic states, in the DFT code, 8 runs (128 to 129 atoms): 51 to 94 s each on one H100.", "PBEsol single point, with a search for lower electronic states, in the DFT code, 3 runs (128 to 129 atoms): 27 to 29 s each on one H100.", "PBEsol single point, with a search for lower electronic states, in the DFT code, 2 runs (128 atoms): 24 to 28 s each on one H200.", "RPBE single point, with a search for lower electronic states, in the DFT code, 3 runs (128 to 129 atoms): 25 to 34 s each on one H100.", "RPBE single point, with a search for lower electronic states, in the DFT code, 2 runs (128 atoms): 25 to 26 s each on one H200.", "r²SCAN relaxation, 4 runs (128 to 129 atoms): 16 to 27 s each on one H100."]}